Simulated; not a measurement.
{"formula": "Sr3Ga10GeO20", "space_group": "C2/m", "property": "orbital make-up of the electronic states", "method": {"name": "r²SCAN, with Löwdin's projections of the states", "program": "our DFT code", "known_error": "In our tests on 61 crystals, our DFT code and VASP agreed within 0.05 eV on a centre and 1 point on a share nine times in ten, but another choice of orbitals often changes a share by 10 to 60% of itself, and typically moves a centre by 0.1 eV, or by 0.3 for an early metal's d and 0.7 for a metal's p."}, "notes": ["Our DFT code projects the states on free atoms' orbitals, made orthogonal by Löwdin's method, and our own script averages over energy, so counts and shares are approximate.", "A shell's centre is the mean energy of the middle 80% of its filled states, over all its element's atoms, and its marks are the means around their 10% and 90% points. Its count includes its share of the bonds, so a formally empty shell has one too.", "What a shell has below the lowest energy that is counted, as in the 2s bands of N, O and F, is left out, so its count can be short.", "Energies are from the valence-band top, and states are counted down to −12 eV, or −17 for Ga 4s and Ge 4s. A shell may have gaps between its marks, so its centre is a mean and needn't be a level. Weight in a distant band can pull a mark far out, and the centre too.", "The shares of the highest filled and the lowest empty state are means over any states that are degenerate with them. Those within 0.3 eV can differ, since a flatter band nearby can outweigh that state.", "The empty d shell of Sr is projected on for the shares, and not for the counts.", "The d shell of Sr is wide enough to take in part of the neighbours' states, so its weight in the filled states can be too high.", "The remaining notes are on the crystal's structure and ground state.", "The gap in r²SCAN is typically 20 to 30% too narrow, by our tests."], "caution": "Some of these results are doubtful; see the notes after them.", "values": {"filled_shells": {"Ga 4s": {"electrons_per_atom": 0.5, "centre_eV": -5.45, "lower_mark_eV": -7.3, "upper_mark_eV": -3.4}, "Ga 4p": {"electrons_per_atom": 0.8, "centre_eV": -3.18, "lower_mark_eV": -5.1, "upper_mark_eV": -1.6}, "Ge 4s": {"electrons_per_atom": 0.6, "centre_eV": -7.16, "lower_mark_eV": -7.7, "upper_mark_eV": -5.5}, "Ge 4p": {"electrons_per_atom": 0.9, "centre_eV": -4.02, "lower_mark_eV": -5.3, "upper_mark_eV": -2.2}, "O 2p": {"electrons_per_atom": 5.0, "centre_eV": -2.09, "lower_mark_eV": -5.1, "upper_mark_eV": -0.5}}, "shares_within_0.3_eV_of_the_valence_band_top_percent": {"O 2p": 96, "Ga 4p": 1, "Sr 4d": 1, "the rest": 2}, "shares_within_0.3_eV_of_the_conduction_band_bottom_percent": {"Ga 4s": 28, "O 2p": 9, "Ge 4s": 2, "Ga 4p": 2, "Sr 4d": 1, "the rest": 57}, "shares_of_the_highest_filled_state_percent": {"O 2p": 97, "Ga 4p": 1, "the rest": 2}, "shares_of_the_lowest_empty_state_percent": {"Ga 4s": 29, "O 2p": 6, "Ge 4s": 2, "Ga 4p": 1, "Sr 4d": 1, "the rest": 62}}, "structure": {"cell": {"a": 15.546, "b": 11.638, "c": 5.071, "beta": 108.46}, "sites": [["Sr", "2a", 0, 0, 0], ["Sr", "4i", 0.2774, 0, 0.288], ["Ga", "4h", 0, 0.3678, 0.5], ["Ga", "8j", 0.1385, 0.2853, 0.1671], ["Ga", "8j", 0.1427, 0.1357, 0.6555], ["Ge", "2b", 0, 0.5, 0], ["O", "4i", 0.0933, 0, 0.4988], ["O", "4i", 0.4343, 0, 0.6203], ["O", "8j", 0.0723, 0.3854, 0.896], ["O", "8j", 0.0814, 0.2545, 0.431], ["O", "8j", 0.1412, 0.1411, 0.0166], ["O", "8j", 0.2405, 0.3648, 0.3469]], "relaxed_in": "r²SCAN", "starting_structure": "a guess, made by putting other elements into another crystal's structure, and relaxing or resizing it with learned potentials"}, "ground_state": {"method": "r²SCAN", "program": "our DFT code", "energy_above_hull_meV_per_atom": 7, "magnetic_order": "none"}, "notes_on_the_results": {"notes": ["The rest of the states lies in shells that aren't named, such as most elements' outer s, or in no orbital, as between the atoms. At the conduction-band bottom it is so large that the named shells are a poor description. Most metals' empty p shells aren't projected on, so their neighbours' counts and shares take in part of that weight."]}, "run_times": {"this_property": ["Our DFT code, r²SCAN single point with density of states, 2 runs (34 atoms, 45 k-points, 432-point k-mesh for the density of states): 1.7 to 1.8 min each on 16 vCPUs (AMD EPYC).", "Of these, the runs added for the analysis of the shells (methods run: r²SCAN) used 29 vCPU-minutes.", "Of these, the runs added for the analysis of the band edges (methods run: r²SCAN) used 27 vCPU-minutes.", "A calculation may also rest on runs that weren't added for it."]}}